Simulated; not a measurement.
{"material": "Pm-3n Mo₃Si(110) on R3m GeTe(11-20)", "family": "metals on semiconductors and insulators", "design": {"substrate": "GeTe", "film": "Mo3Si", "fit": 1}, "method": "One abrupt interface between two stoichiometric slabs in vacuum, at 0 K, with the film strained to the substrate. Indices are on the axes of each space group's standard setting. Each crystal was relaxed beforehand in r²SCAN+rVV10 in VASP. The learned potential PET-MAD ranked its faces and endings, and with D3 chose the arrangement, and but for magnetic metals and some other magnets set the film's thinning and inner displacements and each slab's far face, which DFT holds as they are. r²SCAN+rVV10 in our DFT code (PAW, 480 eV, dipole correction) relaxed up to 6 Å on each side of the interface, and the same atoms of each slab alone, for up to three pairs of endings. The values are those of the pair with the highest work of separation less the cost of its two cuts, which is the potential's less what the bare slabs gain in DFT. Band edges are those of the unstrained bulk crystals in HSE06, plus any spin–orbit shift, lined up by the atoms' potentials in each slab's middle, and followed to the interface along any field there. The spin–orbit shifts of GeTe are HSE06's own, on that build. They're how far the whole zone's edges move, against the mean potential, when the coupling is turned on.", "check_against_measurements": {"summary": "The barriers were compared with published measurements on 249 pairs, whatever face was measured and with a pair's two barriers related by its measured gap, and were 0.45 eV off for electrons and 0.53 for holes (root mean square), with the largest misses on wide gaps. Their differences between two substrates under one metal beat predicting none, though for electrons only narrowly without the gaps of over 5 eV, but those between two metals on one substrate didn't: they were 0.44 eV off against 0.38, though 70% of those measured at 0.2 eV or more had the right sign. The works were compared with those of 62 pairs, mostly from liquid drops on ceramics or glass and then raised by 28% (the median by which the solid metals' calculated surface energies exceed their liquids' measured surface tensions), and were 0.76 J/m² too high on average, most of all on nitrides, SiC and diamond, and their differences were worse than predicting none (1.04 against 0.54 J/m²). The dipole is unchecked. Where two metals' barriers were calculated to differ by 0.65 eV or more, the measured difference was typically a third of that, so a ranking of metals is the calculation's, and may not hold in real contacts. The 25 electron barriers that were calculated at 0.6 eV or less, with 1.5 eV or more for holes, were 0.5 eV too low on average. About a fifth of the library was added after this comparison: most of its magnets, ordered alloys and semimetals, every crystal of over 24 atoms, and those with Pr, Nd or a noble gas. Eleven electron barriers with those metals, seven of them Cr's, were then 0.77 eV off, or 0.43 without Cr on BN, which was 2.2 eV too low. Three more were stopped unfinished.", "properties": {"electron barrier": {"bar": "missed, with an error in a change of substrate of 0.63 eV, against a bar of 0.40 and 1.31 for predicting no change", "least_change_taken_as_resolved": "0.65 eV"}, "hole barrier": {"bar": "missed, with an error in a change of substrate of 0.80 eV, against a bar of 0.40 and 1.71 for predicting no change", "least_change_taken_as_resolved": "0.8 eV"}}, "failed": {"a barrier's change between two metals on one substrate": "an error of 0.44 eV, against a bar of 0.40 and 0.38 for predicting no change", "work of separation": "an error in a change of 1.04 J/m², against a bar of 0.45 and 0.54 for predicting no change"}}, "known_limit": "Against measurements of liquid metals on crystals with a gap, this method's works of separation did worse than predicting no change. They are those of ideal, clean faces, and can be many times the measured ones, above all on diamond, SiC and nitrides. Our DFT code often warns that a k-mesh, which is shifted off Γ, lacks the crystal's symmetry. For 107 bulk crystals with that warning, the HSE06 gaps were within 0.1 eV of VASP's. Its effect on the slabs is untested.", "warnings": ["Nothing tests how far the two crystals would react in time, or whether this interface could be grown. Other faces, endings or oxygen contents can give very different values."], "caution": "Some of these results are doubtful; see the notes after them.", "substrate": {"formula": "GeTe", "space_group": "R3m", "lattice_lengths_A": [4.177, 4.177, 10.751], "face": "(11-20)", "cells_in_the_ending": 1, "outer_planes_before_relaxing": "GeTe, GeTe at 2.1 Å", "on_the_relaxed_bare_face": "each element's outermost atom lies at a depth of 0.0 Å for Te and 0.2 Å for Ge", "hse06_gap_eV": 0.6, "r2scan_rvv10_gap_without_spin_orbit_coupling_eV": 0.55, "spin_orbit_coupling_included": true, "bare_ionisation_energy_eV": 4.68, "bare_electron_affinity_eV": 4.08}, "film": {"formula": "Mo3Si", "space_group": "Pm-3n", "lattice_lengths_A": [4.884, 4.884, 4.884], "face": "(110)", "cells_in_the_ending": 1, "outer_planes_before_relaxing": "Mo₂, Mo₂ at 0.9 Å, Mo₂ at 1.7 Å, Si₂ at 2.6 Å", "on_the_relaxed_bare_face": "each element's outermost atom lies at a depth of 0.0 Å for Mo and 2.5 Å for Si", "note": "The lattice lengths are the unstrained crystal's, and the bare levels the strained film's.", "bare_work_function_eV": 3.87}, "fit": "3 cells of Mo₃Si(110) on 4 of GeTe(11-20), with [1-11] along [1-10-1], in 103.7 Å² and 184 atoms; the film is strained by +3.8% and −1.3% in the plane and −0.3% along its normal", "values": {"electron_barrier_eV": 0.73, "hole_barrier_eV": -0.13, "work_of_separation_J_per_m2": 3.35, "shortest_distance_across_A": 2.59, "interface_dipole_eV": -0.94}, "standard_errors": {"electron_barrier_eV": 0.2, "hole_barrier_eV": 0.2, "interface_dipole_eV": 0.2}, "definitions": {"electron_barrier_eV": "The substrate's conduction edge less the Fermi level.", "hole_barrier_eV": "The Fermi level less the substrate's valence edge.", "work_of_separation_J_per_m2": "The energy to part the interface into two relaxed slabs, with the film still strained.", "shortest_distance_across_A": "The shortest distance between an atom of the substrate and one of the film.", "interface_dipole_eV": "How far joining raises the film's levels against the substrate's, from where a common vacuum level puts them.", "standard_errors": "Rough allowances for tied endings, a field in a slab, charge in r²SCAN's bands or a semimetal's gap on the k-mesh. They aren't statistical, and leave out the method's own error."}, "search": ["the learned potential PET-MAD, with D3's dispersion, relaxed 32 placings of 3 pairs of endings, and has a work of separation of 3.42 J/m² for this one", "GeTe ends, before relaxing and in one cell of its face, in GeTe, GeTe at 2.1 Å", "Mo₃Si ends, before relaxing and in one cell of its face, in Mo₂, Mo₂ at 0.9 Å, Mo₂ at 1.7 Å, Si₂ at 2.6 Å"], "other_endings": ["in the same DFT with Mo₃Si ending in Si, Mo₂ at 0.9 Å, Mo₂ at 1.7 Å, Mo₂ at 2.6 Å (the cut goes through a plane of Si₂, and leaves it partly filled, with Si), which ranks 1.16 J/m² behind: electron barrier 0.77 eV, hole barrier −0.17 eV, dipole −0.24 eV and work of separation 2.22 J/m², with a bare work function of 4.61 eV for Mo₃Si and Si–Te nearest across (its joined cell's furthest atom, of Ge, moved 3.99 Å; less sure, for charge in r²SCAN's own bands, a negative barrier, a rearranged joined cell and the start of a reaction or of mixing)"], "bonding": "shortest distance across 2.59 Å (Mo–Ge, the film's atom first); contacts within 1.17 times their covalent radii and 0.7 Å of both atoms' shortest: Mo–Ge 19.3 per nm² at 2.59–2.92 Å, Mo–Te 18.3 per nm² at 2.78–3.11 Å", "structure": {"cell_A": [[8.639, 0.0, 0.0], [0.562, 12.004, 0.0], [0.0, 0.0, 50.4]], "symbols": "Ge Te Ge Te Ge Te Ge Te Ge Te Ge Te Ge Te Ge Te Ge Te Ge Te Ge Te Ge Te Ge Te Ge Te Ge Te Ge Te Ge Te Ge Te Ge Te Ge Te Ge Te Ge Te Ge Te Ge Te Ge Te Ge Te Ge Te Ge Te Ge Te Ge Te Ge Te Ge Te Ge Te Ge Te Ge Te Ge Te Ge Te Ge Te Ge Te Ge Te Ge Te Ge Te Ge Te Ge Te Si Si Mo Mo Mo Mo Mo Mo Si Si Mo Mo Mo Mo Mo Mo Si Si Mo Mo Mo Mo Mo Mo Si Si Mo Mo Mo Mo Mo Mo Si Si Mo Mo Mo Mo Mo Mo Si Si Mo Mo Mo Mo Mo Mo Si Si Mo Mo Mo Mo Mo Mo Si Si Mo Mo Mo Mo Mo Mo Si Si Mo Mo Mo Mo Mo Mo Si Si Mo Mo Mo Mo Mo Mo Si Si Mo Mo Mo Mo Mo Mo Si Si Mo Mo Mo Mo Mo Mo", "substrate_atoms": 88, "positions_from_the_learned_potential_A": [[4.3, 6.07, 7.62], [4.1, 2.76, 7.35], [2.08, 2.94, 9.23], [2.08, 5.78, 9.42], [4.51, 6.08, 11.69], [4.14, 2.79, 11.61], [2.28, 2.99, 13.68], [2.13, 5.79, 13.68], [4.58, 5.99, 15.77], [4.15, 2.79, 15.77], [2.28, 2.99, 17.85], [2.13, 5.79, 17.85], [4.58, 5.99, 19.94], [4.15, 2.79, 19.94], [2.28, 2.99, 22.03], [2.13, 5.79, 22.03], [4.41, 5.94, 24.49], [4.13, 2.81, 24.09], [2.81, 3.69, 27.76], [2.2, 6.04, 26.49], [4.79, 5.21, 29.69], [5.94, 1.26, 29.44], [4.02, 0.07, 7.62], [4.39, 8.76, 7.35], [2.36, 8.94, 9.23], [2.36, 11.78, 9.42], [4.23, 0.08, 11.69], [4.42, 8.8, 11.61], [2.56, 8.99, 13.68], [2.41, 11.8, 13.68], [4.86, 11.99, 15.77], [4.43, 8.8, 15.77], [2.56, 8.99, 17.85], [2.41, 11.8, 17.85], [4.86, 11.99, 19.94], [4.43, 8.8, 19.94], [2.56, 8.99, 22.03], [2.41, 11.8, 22.03], [4.32, 0.09, 24.11], [4.42, 8.8, 24.33], [2.37, 9.14, 26.19], [2.53, 11.89, 26.0], [1.87, 1.19, 29.77], [3.49, 9.2, 29.34], [8.62, 6.07, 7.62], [8.42, 2.76, 7.35], [6.4, 2.94, 9.23], [6.4, 5.78, 9.42], [8.83, 6.08, 11.69], [8.46, 2.79, 11.61], [6.6, 2.99, 13.68], [6.45, 5.79, 13.68], [8.9, 5.99, 15.77], [8.47, 2.79, 15.77], [6.6, 2.99, 17.85], [6.45, 5.79, 17.85], [8.9, 5.99, 19.94], [8.47, 2.79, 19.94], [6.6, 2.99, 22.03], [6.45, 5.79, 22.03], [8.81, 5.9, 24.49], [8.44, 2.79, 24.06], [6.44, 3.08, 25.97], [6.46, 5.77, 26.38], [0.52, 5.21, 29.8], [8.66, 2.96, 27.63], [8.34, 0.07, 7.62], [8.7, 8.76, 7.35], [6.68, 8.94, 9.23], [6.68, 11.78, 9.42], [8.55, 0.08, 11.69], [8.74, 8.8, 11.61], [6.88, 8.99, 13.68], [6.73, 11.8, 13.68], [9.18, 11.99, 15.77], [8.75, 8.8, 15.77], [6.88, 8.99, 17.85], [6.73, 11.8, 17.85], [9.18, 11.99, 19.94], [8.75, 8.8, 19.94], [6.88, 8.99, 22.03], [6.73, 11.8, 22.03], [9.02, 11.97, 24.17], [8.74, 8.79, 24.3], [6.69, 9.12, 26.14], [6.75, 11.82, 26.13], [0.3, 0.36, 27.99], [7.87, 9.12, 29.33], [0.43, 5.23, 43.05], [4.86, 5.15, 43.05], [6.99, 3.63, 42.49], [3.87, 2.75, 42.49], [2.64, 5.19, 41.55], [4.17, 7.19, 41.54], [5.58, 4.63, 40.71], [5.28, 1.75, 40.71], [3.25, 3.19, 39.88], [2.03, 7.18, 39.88], [4.1, 5.68, 39.02], [1.18, 4.69, 39.02], [5.43, 3.18, 38.15], [6.96, 5.18, 38.16], [2.71, 6.69, 37.3], [2.57, 3.68, 37.3], [0.48, 5.18, 36.44], [4.8, 5.18, 36.44], [6.88, 3.69, 35.58], [3.98, 2.68, 35.58], [2.64, 5.18, 34.74], [4.17, 7.19, 34.73], [5.5, 4.7, 33.87], [5.37, 1.67, 33.87], [3.27, 3.18, 33.03], [2.01, 7.18, 33.01], [4.02, 5.71, 32.16], [1.25, 4.64, 32.21], [5.41, 3.22, 31.41], [6.96, 5.19, 31.38], [2.6, 6.69, 30.41], [2.71, 3.66, 30.38], [3.5, 9.23, 43.05], [7.93, 9.15, 43.05], [1.42, 7.63, 42.49], [6.94, 6.75, 42.49], [5.71, 9.19, 41.55], [7.24, 11.19, 41.54], [8.65, 8.63, 40.71], [8.34, 5.75, 40.71], [6.32, 7.2, 39.88], [5.1, 11.18, 39.88], [7.17, 9.68, 39.02], [4.25, 8.69, 39.02], [8.5, 7.19, 38.15], [1.39, 9.19, 38.16], [5.78, 10.69, 37.3], [5.63, 7.68, 37.3], [3.55, 9.19, 36.44], [7.87, 9.18, 36.44], [1.3, 7.69, 35.58], [7.04, 6.69, 35.58], [5.71, 9.18, 34.7], [7.25, 11.19, 34.71], [8.57, 8.69, 33.87], [8.42, 5.68, 33.87], [6.32, 7.19, 33.01], [5.1, 11.18, 33.03], [7.13, 9.73, 32.12], [4.28, 8.63, 32.12], [8.48, 7.18, 31.38], [1.39, 9.18, 31.38], [5.63, 10.75, 30.5], [5.73, 7.56, 30.45], [6.0, 1.23, 43.05], [1.79, 1.15, 43.05], [4.49, 11.63, 42.49], [1.36, 10.75, 42.49], [8.21, 1.19, 41.55], [1.11, 3.19, 41.54], [2.51, 0.63, 40.71], [2.77, 9.75, 40.71], [0.75, 11.2, 39.88], [7.61, 3.18, 39.88], [1.03, 1.68, 39.02], [6.75, 0.69, 39.02], [2.92, 11.19, 38.15], [3.89, 1.18, 38.16], [8.28, 2.69, 37.3], [8.7, 11.68, 37.3], [6.05, 1.18, 36.44], [1.73, 1.18, 36.44], [4.37, 11.69, 35.58], [1.47, 10.68, 35.58], [8.22, 1.18, 34.72], [1.11, 3.18, 34.75], [2.42, 0.69, 33.88], [2.85, 9.68, 33.87], [0.76, 11.21, 33.0], [7.6, 3.18, 33.03], [0.99, 1.75, 32.15], [6.83, 0.67, 32.12], [2.95, 11.17, 31.42], [3.91, 1.18, 31.42], [8.16, 2.86, 30.38], [8.87, 11.59, 30.4]], "relaxed_positions_A": [[4.3, 6.07, 7.62], [4.1, 2.76, 7.35], [2.08, 2.94, 9.23], [2.08, 5.78, 9.42], [4.51, 6.08, 11.69], [4.14, 2.79, 11.61], [2.28, 2.99, 13.68], [2.13, 5.79, 13.68], [4.58, 5.99, 15.77], [4.15, 2.79, 15.77], [2.28, 2.99, 17.85], [2.13, 5.79, 17.85], [4.58, 5.99, 19.94], [4.15, 2.79, 19.94], [2.28, 2.99, 22.03], [2.13, 5.79, 22.03], [4.42, 5.91, 24.38], [4.06, 2.8, 24.16], [2.66, 3.58, 27.67], [2.17, 5.97, 26.39], [4.84, 5.2, 29.67], [5.95, 1.23, 29.44], [4.02, 0.07, 7.62], [4.39, 8.76, 7.35], [2.36, 8.94, 9.23], [2.36, 11.78, 9.42], [4.23, 0.08, 11.69], [4.42, 8.8, 11.61], [2.56, 8.99, 13.68], [2.41, 11.8, 13.68], [4.86, 11.99, 15.77], [4.43, 8.8, 15.77], [2.56, 8.99, 17.85], [2.41, 11.8, 17.85], [4.86, 11.99, 19.94], [4.43, 8.8, 19.94], [2.56, 8.99, 22.03], [2.41, 11.8, 22.03], [4.31, 0.08, 24.05], [4.4, 8.77, 24.29], [2.34, 9.07, 26.15], [2.5, 11.84, 26.04], [1.86, 1.18, 29.74], [3.58, 9.2, 29.28], [8.62, 6.07, 7.62], [8.42, 2.76, 7.35], [6.4, 2.94, 9.23], [6.4, 5.78, 9.42], [8.83, 6.08, 11.69], [8.46, 2.79, 11.61], [6.6, 2.99, 13.68], [6.45, 5.79, 13.68], [8.9, 5.99, 15.77], [8.47, 2.79, 15.77], [6.6, 2.99, 17.85], [6.45, 5.79, 17.85], [8.9, 5.99, 19.94], [8.47, 2.79, 19.94], [6.6, 2.99, 22.03], [6.45, 5.79, 22.03], [8.86, 5.87, 24.37], [8.45, 2.8, 24.05], [6.37, 3.07, 25.88], [6.39, 5.73, 26.31], [0.6, 5.2, 29.72], [8.6, 2.9, 27.61], [8.34, 0.07, 7.62], [8.7, 8.76, 7.35], [6.68, 8.94, 9.23], [6.68, 11.78, 9.42], [8.55, 0.08, 11.69], [8.74, 8.8, 11.61], [6.88, 8.99, 13.68], [6.73, 11.8, 13.68], [9.18, 11.99, 15.77], [8.75, 8.8, 15.77], [6.88, 8.99, 17.85], [6.73, 11.8, 17.85], [9.18, 11.99, 19.94], [8.75, 8.8, 19.94], [6.88, 8.99, 22.03], [6.73, 11.8, 22.03], [9.07, 11.97, 24.12], [8.75, 8.76, 24.25], [6.7, 9.08, 26.1], [6.73, 11.76, 26.15], [0.04, 0.26, 27.83], [7.9, 9.12, 29.28], [0.48, 5.22, 43.03], [4.91, 5.15, 43.02], [7.05, 3.62, 42.46], [3.92, 2.75, 42.46], [2.69, 5.18, 41.52], [4.23, 7.18, 41.52], [5.63, 4.62, 40.68], [5.33, 1.74, 40.68], [3.3, 3.19, 39.85], [2.09, 7.18, 39.85], [4.15, 5.68, 38.99], [1.23, 4.68, 38.99], [5.48, 3.18, 38.13], [7.01, 5.18, 38.13], [2.77, 6.68, 37.27], [2.62, 3.68, 37.27], [0.53, 5.18, 36.41], [4.85, 5.18, 36.41], [6.93, 3.68, 35.55], [4.03, 2.67, 35.55], [2.69, 5.18, 34.71], [4.22, 7.18, 34.71], [5.55, 4.7, 33.86], [5.44, 1.65, 33.85], [3.31, 3.17, 33.01], [2.05, 7.17, 32.99], [4.05, 5.7, 32.15], [1.3, 4.62, 32.15], [5.46, 3.22, 31.39], [7.01, 5.18, 31.36], [2.68, 6.72, 30.41], [2.77, 3.63, 30.35], [3.55, 9.22, 43.03], [7.98, 9.15, 43.02], [1.47, 7.63, 42.46], [6.99, 6.75, 42.46], [5.76, 9.18, 41.52], [7.29, 11.19, 41.52], [8.7, 8.63, 40.68], [8.39, 5.74, 40.68], [6.37, 7.19, 39.85], [5.15, 11.18, 39.85], [7.22, 9.68, 38.99], [4.3, 8.69, 38.99], [8.55, 7.18, 38.13], [1.44, 9.18, 38.13], [5.83, 10.68, 37.27], [5.68, 7.68, 37.27], [3.6, 9.18, 36.41], [7.92, 9.18, 36.41], [1.35, 7.69, 35.54], [7.09, 6.68, 35.55], [5.76, 9.18, 34.67], [7.29, 11.18, 34.71], [8.61, 8.7, 33.85], [8.48, 5.67, 33.85], [6.37, 7.18, 32.99], [5.16, 11.17, 33.0], [7.19, 9.72, 32.08], [4.33, 8.62, 32.09], [8.55, 7.18, 31.36], [1.43, 9.17, 31.36], [5.69, 10.74, 30.49], [5.78, 7.57, 30.46], [6.05, 1.22, 43.03], [1.85, 1.15, 43.02], [4.54, 11.63, 42.46], [1.42, 10.75, 42.46], [8.27, 1.18, 41.52], [1.16, 3.18, 41.52], [2.57, 0.62, 40.68], [2.82, 9.74, 40.68], [0.8, 11.19, 39.85], [7.66, 3.18, 39.85], [1.09, 1.68, 38.99], [6.8, 0.68, 38.99], [2.98, 11.18, 38.13], [3.95, 1.18, 38.13], [8.34, 2.68, 37.27], [8.75, 11.68, 37.27], [6.1, 1.18, 36.41], [1.79, 1.18, 36.41], [4.42, 11.67, 35.55], [1.53, 10.67, 35.54], [8.26, 1.18, 34.71], [1.16, 3.18, 34.73], [2.47, 0.69, 33.86], [2.9, 9.66, 33.84], [0.79, 11.22, 32.98], [7.65, 3.18, 33.01], [1.03, 1.74, 32.13], [6.9, 0.67, 32.05], [2.97, 11.15, 31.39], [3.93, 1.17, 31.42], [8.18, 2.83, 30.36], [8.96, 11.57, 30.35]], "largest_force_eV_per_A": 0.069}, "notes_on_the_results": {"warnings": ["The Fermi level has reached r²SCAN's own valence band, whose carriers hold it back, so the barriers are less sure. The edges are read just behind the relaxed atoms.", "A negative barrier's size isn't reliable, since the edges were corrected after the charge had settled, and the k-mesh misses the band's extremum. It means that there is little or no barrier, and that the other is about the gap.", "The joined cell has rearranged, moving an atom of Ge in GeTe by 3.1 Å, and another search could end elsewhere.", "The crystals have begun to react or mix, and the values include that. These atoms have lost at least half of their shortest bonds to their own crystal, and are bonded to the other: 4 Ge of GeTe (from Te to Mo) and 3 Te of GeTe (from Ge to Mo).", "The comparison with measurements had no search of the whole zone, and took every spin–orbit shift from r²SCAN, so it doesn't test how the edges of GeTe are found here."]}, "run_times": ["structure search with the learned potential PET-MAD and D3 (184 atoms): 540 s on 16 vCPUs (Intel Xeon).", "r²SCAN+rVV10 potentials and edges of a bulk crystal in our DFT code (2 atoms): 11 s on 16 vCPUs (AMD EPYC).", "HSE06 band edges of a bulk crystal in our DFT code (2 atoms): 11 s on 16 vCPUs (AMD EPYC).", "r²SCAN+rVV10 relaxation of a slab in our DFT code, 5 runs (88 to 184 atoms): 198 to 1,165 s each on 16 vCPUs (Intel Xeon).", "r²SCAN+rVV10 single point of a slab in our DFT code, 2 runs (184 atoms): 333 to 373 s each on 60 vCPUs (AMD EPYC).", "r²SCAN+rVV10 single point of a slab in our DFT code, 3 runs (88 to 96 atoms): 141 to 216 s each on 16 vCPUs (AMD EPYC, Intel Xeon).", "HSE06 band edges of GeTe, at listed points and over the zone, in our DFT code (2 atoms): 11 s on 16 vCPUs (AMD EPYC).", "HSE06 band edges of GeTe over the zone, without and with spin–orbit coupling, each started from r²SCAN, in our DFT code (2 atoms): 110 s on 16 vCPUs (Intel Xeon)."]}